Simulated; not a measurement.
{"material": "Fm-3m Au(100) on P4/nmm SnO(001)", "family": "metals on semiconductors and insulators", "design": {"substrate": "SnO", "film": "Au", "fit": 1}, "method": "One abrupt interface between two stoichiometric slabs in vacuum, at 0 K, with the film strained to the substrate. Indices are on the axes of each space group's standard setting. Each crystal was relaxed beforehand in r²SCAN+rVV10 in VASP. The learned potential PET-MAD ranked its faces and endings, and with D3 chose the arrangement, and but for magnetic metals and some other magnets set the film's thinning and inner displacements and each slab's far face, which DFT holds as they are. r²SCAN+rVV10 in our DFT code (PAW, 480 eV, dipole correction) relaxed up to 6 Å on each side of the interface, and the same atoms of each slab alone, for up to three pairs of endings. The values are those of the pair with the highest work of separation less the cost of its two cuts, which is the potential's less what the bare slabs gain in DFT. Band edges are those of the unstrained bulk crystals in HSE06, plus any spin–orbit shift from r²SCAN in VASP, lined up by the atoms' potentials in each slab's middle, and followed to the interface along any field there.", "check_against_measurements": {"summary": "The barriers were compared with published measurements on 249 pairs, whatever face was measured and with a pair's two barriers related by its measured gap, and were 0.45 eV off for electrons and 0.53 for holes (root mean square), with the largest misses on wide gaps. Their differences between two substrates under one metal beat predicting none, though for electrons only narrowly without the gaps of over 5 eV, but those between two metals on one substrate didn't: they were 0.44 eV off against 0.38, though 70% of those measured at 0.2 eV or more had the right sign. The works were compared with those of 62 pairs, mostly from liquid drops on ceramics or glass and then raised by 28% (the median by which the solid metals' calculated surface energies exceed their liquids' measured surface tensions), and were 0.76 J/m² too high on average, most of all on nitrides, SiC and diamond, and their differences were worse than predicting none (1.04 against 0.54 J/m²). The dipole is unchecked. Where two metals' barriers were calculated to differ by 0.65 eV or more, the measured difference was typically a third of that, so a ranking of metals is the calculation's, and may not hold in real contacts. The 25 electron barriers that were calculated at 0.6 eV or less, with 1.5 eV or more for holes, were 0.5 eV too low on average. About a fifth of the library was added after this comparison: most of its magnets, ordered alloys and semimetals, every crystal of over 24 atoms, and those with Pr, Nd or a noble gas. Eleven electron barriers with those metals, seven of them Cr's, were then 0.77 eV off, or 0.43 without Cr on BN, which was 2.2 eV too low. Three more were stopped unfinished.", "properties": {"electron barrier": {"bar": "missed, with an error in a change of substrate of 0.63 eV, against a bar of 0.40 and 1.31 for predicting no change", "least_change_taken_as_resolved": "0.65 eV"}, "hole barrier": {"bar": "missed, with an error in a change of substrate of 0.80 eV, against a bar of 0.40 and 1.71 for predicting no change", "least_change_taken_as_resolved": "0.8 eV"}}, "failed": {"a barrier's change between two metals on one substrate": "an error of 0.44 eV, against a bar of 0.40 and 0.38 for predicting no change", "work of separation": "an error in a change of 1.04 J/m², against a bar of 0.45 and 0.54 for predicting no change"}}, "warnings": ["Nothing tests how far the two crystals would react in time, or whether this interface could be grown. Other faces, endings or oxygen contents can give very different values."], "caution": "Some of these results are doubtful; see the notes after them.", "substrate": {"formula": "SnO", "space_group": "P4/nmm", "lattice_lengths_A": [3.797, 3.797, 4.771], "face": "(001)", "cells_in_the_ending": 1, "outer_planes_before_relaxing": "Sn, O₂ at 1.2 Å, Sn at 2.3 Å", "on_the_relaxed_bare_face": "each element's outermost atom lies at a depth of 0.0 Å for Sn and 1.2 Å for O", "hse06_gap_eV": 0.24, "r2scan_rvv10_gap_without_spin_orbit_coupling_eV": -0.01, "spin_orbit_coupling_included": true, "bare_ionisation_energy_eV": 4.37, "bare_electron_affinity_eV": 4.13}, "film": {"formula": "Au", "space_group": "Fm-3m", "lattice_lengths_A": [4.112, 4.112, 4.112], "face": "(100)", "cells_in_the_ending": 1, "outer_planes_before_relaxing": "Au, Au at 2.1 Å", "note": "The lattice lengths are the unstrained crystal's, and the bare levels the strained film's.", "bare_work_function_eV": 5.12}, "fit": "9 cells of Au(100) on 5 of SnO(001), with [01-1] along [120], in 72.1 Å² and 154 atoms; the film is strained by −2.6% and −2.6% in the plane and +4.1% along its normal", "values": {"electron_barrier_eV": -0.23, "hole_barrier_eV": 0.47, "work_of_separation_J_per_m2": 1.17, "shortest_distance_across_A": 2.58, "interface_dipole_eV": 1.23}, "standard_errors": {"electron_barrier_eV": 0.23, "hole_barrier_eV": 0.23, "interface_dipole_eV": 0.23}, "definitions": {"electron_barrier_eV": "The substrate's conduction edge less the Fermi level.", "hole_barrier_eV": "The Fermi level less the substrate's valence edge.", "work_of_separation_J_per_m2": "The energy to part the interface into two relaxed slabs, with the film still strained.", "shortest_distance_across_A": "The shortest distance between an atom of the substrate and one of the film.", "interface_dipole_eV": "How far joining raises the film's levels against the substrate's, from where a common vacuum level puts them.", "standard_errors": "Rough allowances for tied endings, a field in a slab, charge in r²SCAN's bands or a semimetal's gap on the k-mesh. They aren't statistical, and leave out the method's own error."}, "search": ["the learned potential PET-MAD, with D3's dispersion, relaxed 32 placings, and has a work of separation of 1.28 J/m² for this one", "SnO ends, before relaxing and in one cell of its face, in Sn, O₂ at 1.2 Å, Sn at 2.3 Å"], "other_endings": [], "bonding": "shortest distance across 2.58 Å (Au–Sn, the film's atom first); contacts within 1.17 times their covalent radii and 0.7 Å of both atoms' shortest: Au–Sn 12.5 per nm² at 2.58–2.85 Å", "structure": {"cell_A": [[3.797, 7.594, 0.0], [-7.594, 3.797, 0.0], [0.0, 0.0, 48.0]], "symbols": "Sn O O Sn Sn O O Sn Sn O O Sn Sn O O Sn Sn O O Sn Sn O O Sn Sn O O Sn Sn O O Sn Sn O O Sn Sn O O Sn Sn O O Sn Sn O O Sn Sn O O Sn Sn O O Sn Sn O O Sn Sn O O Sn Sn O O Sn Sn O O Sn Sn O O Sn Sn O O Sn Sn O O Sn Sn O O Sn Sn O O Sn Sn O O Sn Sn O O Sn Au Au Au Au Au Au Au Au Au Au Au Au Au Au Au Au Au Au Au Au Au Au Au Au Au Au Au Au Au Au Au Au Au Au Au Au Au Au Au Au Au Au Au Au Au Au Au Au Au Au Au Au Au Au", "substrate_atoms": 100, "positions_from_the_learned_potential_A": [[-3.8, 5.7, 6.65], [-3.8, 3.8, 7.82], [-1.9, 5.7, 7.82], [-1.9, 3.8, 8.97], [-3.8, 5.7, 11.56], [-3.8, 3.8, 12.71], [-1.9, 5.7, 12.71], [-1.9, 3.8, 13.86], [-3.8, 5.7, 16.33], [-3.8, 3.8, 17.48], [-1.9, 5.7, 17.48], [-1.9, 3.8, 18.63], [-3.8, 5.7, 21.1], [-3.8, 3.8, 22.25], [-1.9, 5.7, 22.25], [-1.9, 3.8, 23.41], [-3.76, 5.65, 25.94], [-3.75, 3.8, 27.18], [-1.89, 5.69, 27.14], [-1.85, 3.8, 28.27], [-3.8, 9.5, 6.65], [-3.8, 7.6, 7.82], [-1.9, 9.5, 7.82], [-1.9, 7.6, 8.97], [-3.8, 9.49, 11.56], [-3.8, 7.59, 12.71], [-1.9, 9.49, 12.71], [-1.9, 7.59, 13.86], [-3.8, 9.49, 16.33], [-3.8, 7.59, 17.48], [-1.9, 9.49, 17.48], [-1.9, 7.59, 18.63], [-3.8, 9.49, 21.1], [-3.8, 7.59, 22.25], [-1.9, 9.49, 22.25], [-1.9, 7.59, 23.41], [-3.75, 9.51, 25.94], [-3.78, 7.6, 27.08], [-1.9, 9.53, 27.17], [-1.93, 7.57, 28.28], [-0.0, 1.9, 6.65], [-0.01, 0.0, 7.82], [-5.7, 5.7, 7.82], [-5.7, 3.8, 8.97], [-0.0, 1.9, 11.56], [0.0, 0.0, 12.71], [-5.7, 5.7, 12.71], [-5.7, 3.8, 13.86], [-0.0, 1.9, 16.33], [0.0, 0.0, 17.48], [-5.7, 5.7, 17.48], [-5.7, 3.8, 18.63], [-0.0, 1.9, 21.1], [0.0, 0.0, 22.25], [-5.7, 5.7, 22.25], [-5.7, 3.8, 23.41], [-0.03, 1.86, 25.95], [-3.79, 11.38, 27.14], [-5.68, 5.68, 27.07], [-5.71, 3.83, 28.27], [-0.0, 5.7, 6.65], [-0.01, 3.8, 7.82], [1.89, 5.7, 7.82], [1.89, 3.8, 8.97], [-0.0, 5.7, 11.56], [-0.0, 3.8, 12.71], [1.9, 5.7, 12.71], [1.9, 3.8, 13.86], [-0.0, 5.7, 16.33], [-0.0, 3.8, 17.48], [1.9, 5.7, 17.48], [1.9, 3.8, 18.63], [-0.0, 5.7, 21.1], [-0.0, 3.8, 22.25], [1.9, 5.7, 22.25], [1.9, 3.8, 23.41], [-0.02, 5.73, 25.94], [-0.01, 3.77, 27.08], [1.89, 5.7, 27.08], [-5.69, 7.59, 28.09], [-3.8, 1.9, 6.65], [-0.01, 7.6, 7.82], [-1.9, 1.9, 7.82], [1.89, 7.6, 8.97], [-0.0, 9.49, 11.56], [-0.0, 7.59, 12.71], [-1.9, 1.9, 12.71], [1.9, 7.59, 13.86], [-0.0, 9.49, 16.33], [-0.0, 7.59, 17.48], [-1.9, 1.9, 17.48], [1.9, 7.59, 18.63], [-0.0, 9.49, 21.1], [-0.0, 7.59, 22.25], [-1.9, 1.9, 22.25], [1.9, 7.59, 23.41], [0.01, 9.48, 26.03], [-0.04, 7.58, 27.18], [-1.89, 1.85, 27.18], [1.92, 7.55, 28.27], [-0.01, 9.48, 41.35], [-1.91, 8.84, 39.2], [-0.0, 9.48, 37.04], [-1.9, 8.85, 34.9], [-0.0, 9.48, 32.74], [-1.92, 8.92, 30.61], [-2.54, 4.41, 41.35], [-4.44, 3.78, 39.2], [-2.54, 4.42, 37.04], [-4.44, 3.79, 34.9], [-2.54, 4.43, 32.76], [-4.36, 3.81, 30.61], [-1.27, 6.95, 41.35], [-3.17, 6.31, 39.2], [-1.27, 6.95, 37.04], [-3.17, 6.32, 34.9], [-1.27, 6.94, 32.76], [-3.16, 6.32, 30.53], [2.52, 8.21, 41.35], [0.62, 7.58, 39.2], [2.53, 8.22, 37.04], [0.63, 7.58, 34.9], [2.53, 8.22, 32.76], [0.56, 7.56, 30.6], [-0.01, 3.15, 41.35], [-1.91, 2.52, 39.2], [-0.0, 3.15, 37.04], [-1.9, 2.52, 34.9], [0.0, 3.14, 32.75], [-1.88, 2.45, 30.61], [1.26, 5.68, 41.35], [-0.64, 5.05, 39.2], [1.26, 5.69, 37.04], [-0.64, 5.05, 34.9], [1.25, 5.68, 32.75], [-0.66, 5.05, 30.53], [-2.54, 10.74, 41.35], [3.16, 6.31, 39.2], [-2.54, 10.75, 37.04], [3.15, 6.32, 34.9], [-2.54, 10.74, 32.76], [3.16, 6.33, 30.53], [-5.07, 5.68, 41.35], [0.62, 1.25, 39.2], [-5.07, 5.69, 37.04], [-6.96, 5.05, 34.9], [-5.06, 5.69, 32.75], [-6.97, 5.03, 30.53], [-3.8, 8.21, 41.35], [1.89, 3.78, 39.2], [-3.8, 8.22, 37.04], [-5.7, 7.58, 34.9], [-3.81, 8.23, 32.75], [1.89, 3.78, 30.65]], "relaxed_positions_A": [[-3.8, 5.7, 6.65], [-3.8, 3.8, 7.82], [-1.9, 5.7, 7.82], [-1.9, 3.8, 8.97], [-3.8, 5.7, 11.56], [-3.8, 3.8, 12.71], [-1.9, 5.7, 12.71], [-1.9, 3.8, 13.86], [-3.8, 5.7, 16.33], [-3.8, 3.8, 17.48], [-1.9, 5.7, 17.48], [-1.9, 3.8, 18.63], [-3.8, 5.7, 21.1], [-3.8, 3.8, 22.25], [-1.9, 5.7, 22.25], [-1.9, 3.8, 23.41], [-3.77, 5.66, 25.91], [-3.75, 3.8, 27.11], [-1.9, 5.69, 27.09], [-1.87, 3.81, 28.25], [-3.8, 9.5, 6.65], [-3.8, 7.6, 7.82], [-1.9, 9.5, 7.82], [-1.9, 7.6, 8.97], [-3.8, 9.49, 11.56], [-3.8, 7.59, 12.71], [-1.9, 9.49, 12.71], [-1.9, 7.59, 13.86], [-3.8, 9.49, 16.33], [-3.8, 7.59, 17.48], [-1.9, 9.49, 17.48], [-1.9, 7.59, 18.63], [-3.8, 9.49, 21.1], [-3.8, 7.59, 22.25], [-1.9, 9.49, 22.25], [-1.9, 7.59, 23.41], [-3.76, 9.51, 25.91], [-3.79, 7.6, 27.03], [-1.9, 9.53, 27.11], [-1.93, 7.57, 28.25], [-0.0, 1.9, 6.65], [-0.01, 0.0, 7.82], [-5.7, 5.7, 7.82], [-5.7, 3.8, 8.97], [0.0, 1.9, 11.56], [0.0, 0.0, 12.71], [-5.7, 5.7, 12.71], [-5.7, 3.8, 13.86], [0.0, 1.9, 16.33], [0.0, 0.0, 17.48], [-5.7, 5.7, 17.48], [-5.7, 3.8, 18.63], [0.0, 1.9, 21.1], [0.0, 0.0, 22.25], [-5.7, 5.7, 22.25], [-5.7, 3.8, 23.41], [-0.03, 1.87, 25.91], [-3.8, 11.39, 27.09], [-5.68, 5.68, 27.03], [-5.71, 3.82, 28.25], [-0.0, 5.7, 6.65], [-0.01, 3.8, 7.82], [1.89, 5.7, 7.82], [1.89, 3.8, 8.97], [0.0, 5.7, 11.56], [0.0, 3.8, 12.71], [1.9, 5.7, 12.71], [1.9, 3.8, 13.86], [0.0, 5.7, 16.33], [0.0, 3.8, 17.48], [1.9, 5.7, 17.48], [1.9, 3.8, 18.63], [0.0, 5.7, 21.1], [0.0, 3.8, 22.25], [1.9, 5.7, 22.25], [1.9, 3.8, 23.41], [-0.02, 5.73, 25.91], [-0.01, 3.78, 27.03], [1.89, 5.7, 27.03], [-5.69, 7.59, 28.09], [-3.8, 1.9, 6.65], [-0.01, 7.6, 7.82], [-1.9, 1.9, 7.82], [1.89, 7.6, 8.97], [0.0, 9.49, 11.56], [0.0, 7.59, 12.71], [-1.9, 1.9, 12.71], [1.9, 7.59, 13.86], [0.0, 9.49, 16.33], [0.0, 7.59, 17.48], [-1.9, 1.9, 17.48], [1.9, 7.59, 18.63], [0.0, 9.49, 21.1], [0.0, 7.59, 22.25], [-1.9, 1.9, 22.25], [1.9, 7.59, 23.41], [0.0, 9.49, 25.97], [-0.04, 7.59, 27.11], [-1.89, 1.85, 27.11], [1.92, 7.56, 28.25], [-0.01, 9.48, 41.29], [-1.91, 8.84, 39.14], [-0.01, 9.48, 36.99], [-1.9, 8.85, 34.86], [-0.0, 9.48, 32.69], [-1.93, 8.93, 30.59], [-2.54, 4.41, 41.29], [-4.44, 3.78, 39.14], [-2.54, 4.42, 36.99], [-4.43, 3.78, 34.86], [-2.53, 4.43, 32.74], [-4.36, 3.81, 30.58], [-1.27, 6.94, 41.29], [-3.17, 6.31, 39.14], [-1.27, 6.95, 36.99], [-3.17, 6.33, 34.87], [-1.27, 6.94, 32.74], [-3.15, 6.33, 30.51], [2.52, 8.21, 41.29], [0.62, 7.58, 39.14], [2.53, 8.22, 36.99], [0.63, 7.59, 34.86], [2.54, 8.21, 32.74], [0.55, 7.56, 30.58], [-0.01, 3.15, 41.29], [-1.91, 2.51, 39.14], [-0.01, 3.15, 36.99], [-1.91, 2.52, 34.86], [-0.01, 3.13, 32.72], [-1.88, 2.44, 30.58], [1.26, 5.68, 41.29], [-0.64, 5.05, 39.14], [1.26, 5.68, 36.99], [-0.64, 5.04, 34.87], [1.24, 5.68, 32.72], [-0.66, 5.04, 30.51], [-2.54, 10.74, 41.29], [3.16, 6.31, 39.14], [-2.54, 10.75, 36.99], [3.14, 6.32, 34.87], [-2.55, 10.75, 32.74], [3.15, 6.33, 30.51], [-5.07, 5.68, 41.29], [0.62, 1.25, 39.14], [-5.07, 5.68, 36.99], [-6.95, 5.05, 34.87], [-5.05, 5.68, 32.72], [-6.96, 5.03, 30.51], [-3.8, 8.21, 41.29], [1.89, 3.78, 39.14], [-3.8, 8.22, 36.99], [-5.7, 7.58, 34.85], [-3.8, 8.23, 32.72], [1.89, 3.78, 30.67]], "largest_force_eV_per_A": 0.038}, "notes_on_the_results": {"known_limit": "Against measurements of liquid metals on crystals with a gap, this method's works of separation did worse than predicting no change. They are those of ideal, clean faces, and can be many times the measured ones, above all on diamond, SiC and nitrides. ", "warnings": ["r²SCAN all but closes SnO's gap, so its edges are less sure.", "The Fermi level has reached r²SCAN's own conduction band, whose carriers hold it back, so the barriers are less sure. The edges are read just behind the relaxed atoms.", "A negative barrier's size isn't reliable, since the edges were corrected after the charge had settled, and the k-mesh misses the band's extremum. It means that there is little or no barrier, and that the other is about the gap."]}, "run_times": ["structure search with the learned potential PET-MAD and D3 (154 atoms): 352 s on 16 vCPUs (AMD EPYC).", "r²SCAN+rVV10 potentials and edges of a bulk crystal in our DFT code (4 atoms): 7 s on 16 vCPUs (Intel Xeon).", "HSE06 band edges of a bulk crystal in our DFT code (4 atoms): 8 s on 16 vCPUs (AMD EPYC).", "r²SCAN+rVV10 relaxation of a slab in our DFT code, 3 runs (54 to 154 atoms): 56 to 386 s each on 16 vCPUs (AMD EPYC, Intel Xeon).", "r²SCAN+rVV10 single point of a slab in our DFT code (154 atoms): 390 s on 60 vCPUs (Intel Xeon).", "r²SCAN+rVV10 single point of a slab in our DFT code, 2 runs (54 to 100 atoms): 61 to 130 s each on 16 vCPUs (AMD EPYC)."]}